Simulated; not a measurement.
{"material": "Fm-3m ThN(100) on P-4m2 InGaAs₂(001) [zincblende (100)]", "family": "metals on semiconductors and insulators", "design": {"substrate": "InGaAs2", "film": "ThN", "fit": 1}, "method": "One abrupt interface between two stoichiometric slabs in vacuum, at 0 K, with the film strained to the substrate. Indices are on the axes of each space group's standard setting. Each crystal was relaxed beforehand in r²SCAN+rVV10 in VASP. The learned potential PET-MAD ranked its faces and endings, and with D3 chose the arrangement, and but for magnetic metals and some other magnets set the film's thinning and inner displacements and each slab's far face, which DFT holds as they are. r²SCAN+rVV10 in our DFT code (PAW, 480 eV, dipole correction) relaxed up to 6 Å on each side of the interface, and the same atoms of each slab alone, for up to three pairs of endings. The values are those of the pair with the highest work of separation less the cost of its two cuts, which is the potential's less what the bare slabs gain in DFT. Band edges are those of the unstrained bulk crystals in HSE06, plus any spin–orbit shift from r²SCAN in VASP, lined up by the atoms' potentials in each slab's middle, and followed to the interface along any field there.", "check_against_measurements": {"summary": "The barriers were compared with published measurements on 249 pairs, whatever face was measured and with a pair's two barriers related by its measured gap, and were 0.45 eV off for electrons and 0.53 for holes (root mean square), with the largest misses on wide gaps. Their differences between two substrates under one metal beat predicting none, though for electrons only narrowly without the gaps of over 5 eV, but those between two metals on one substrate didn't: they were 0.44 eV off against 0.38, though 70% of those measured at 0.2 eV or more had the right sign. The works were compared with those of 62 pairs, mostly from liquid drops on ceramics or glass and then raised by 28% (the median by which the solid metals' calculated surface energies exceed their liquids' measured surface tensions), and were 0.76 J/m² too high on average, most of all on nitrides, SiC and diamond, and their differences were worse than predicting none (1.04 against 0.54 J/m²). The dipole is unchecked. Where two metals' barriers were calculated to differ by 0.65 eV or more, the measured difference was typically a third of that, so a ranking of metals is the calculation's, and may not hold in real contacts. The 25 electron barriers that were calculated at 0.6 eV or less, with 1.5 eV or more for holes, were 0.5 eV too low on average. About a fifth of the library was added after this comparison: most of its magnets, ordered alloys and semimetals, every crystal of over 24 atoms, and those with Pr, Nd or a noble gas. Eleven electron barriers with those metals, seven of them Cr's, were then 0.77 eV off, or 0.43 without Cr on BN, which was 2.2 eV too low. Three more were stopped unfinished.", "properties": {"electron barrier": {"bar": "missed, with an error in a change of substrate of 0.63 eV, against a bar of 0.40 and 1.31 for predicting no change", "least_change_taken_as_resolved": "0.65 eV"}, "hole barrier": {"bar": "missed, with an error in a change of substrate of 0.80 eV, against a bar of 0.40 and 1.71 for predicting no change", "least_change_taken_as_resolved": "0.8 eV"}}, "failed": {"a barrier's change between two metals on one substrate": "an error of 0.44 eV, against a bar of 0.40 and 0.38 for predicting no change", "work of separation": "an error in a change of 1.04 J/m², against a bar of 0.45 and 0.54 for predicting no change"}}, "warnings": ["Under this face, InGaAs₂'s ordered cell has planes with unlike shares of In and Ga, where a random alloy's are alike. So its bare levels and the values belong to this ordering and ending, and needn't be the alloy's.", "InGaAs₂ is a small ordered cell, which stands for a crystal whose mixed atoms are usually disordered. Its gap and band edges may differ from a random one's by a few tenths of an eV.", "Nothing tests how far the two crystals would react in time, or whether this interface could be grown. Other faces, endings or oxygen contents can give very different values."], "caution": "Some of these results are doubtful; see the notes after them.", "substrate": {"formula": "InGaAs2", "space_group": "P-4m2", "lattice_lengths_A": [4.129, 4.129, 5.929], "face": "(001)", "cells_in_the_ending": 2, "outer_planes_before_relaxing": "Ga, As₂ at 1.4 Å, In₂ at 3.0 Å", "on_the_relaxed_bare_face": "each element's outermost atom lies at a depth of 0.0 Å for Ga, 0.0 Å for As and 1.8 Å for In", "hse06_gap_eV": 0.56, "r2scan_rvv10_gap_without_spin_orbit_coupling_eV": 0.33, "spin_orbit_coupling_included": true, "bare_ionisation_energy_eV": 4.89, "bare_electron_affinity_eV": 4.33}, "film": {"formula": "ThN", "space_group": "Fm-3m", "lattice_lengths_A": [5.16, 5.16, 5.16], "face": "(100)", "cells_in_the_ending": 1, "outer_planes_before_relaxing": "ThN, ThN at 2.6 Å", "on_the_relaxed_bare_face": "each element's outermost atom lies at a depth of 0.0 Å for N and 0.1 Å for Th", "note": "The lattice lengths are the unstrained crystal's, and the bare levels the strained film's.", "bare_work_function_eV": 2.24}, "fit": "5 cells of ThN(100) on 4 of InGaAs₂(001), with [031] along [010], in 68.2 Å² and 114 atoms; the film is strained by +1.2% and +1.2% in the plane and −0.6% along its normal", "values": {"electron_barrier_eV": -0.03, "hole_barrier_eV": 0.59, "work_of_separation_J_per_m2": 1.66, "shortest_distance_across_A": 2.28, "interface_dipole_eV": -2.06}, "standard_errors": {"electron_barrier_eV": 0.2, "hole_barrier_eV": 0.2, "interface_dipole_eV": 0.2}, "definitions": {"electron_barrier_eV": "The substrate's conduction edge less the Fermi level.", "hole_barrier_eV": "The Fermi level less the substrate's valence edge.", "work_of_separation_J_per_m2": "The energy to part the interface into two relaxed slabs, with the film still strained.", "shortest_distance_across_A": "The shortest distance between an atom of the substrate and one of the film.", "interface_dipole_eV": "How far joining raises the film's levels against the substrate's, from where a common vacuum level puts them.", "standard_errors": "Rough allowances for tied endings, a field in a slab, charge in r²SCAN's bands or a semimetal's gap on the k-mesh. They aren't statistical, and leave out the method's own error."}, "search": ["the learned potential PET-MAD, with D3's dispersion, relaxed 32 placings of 2 pairs of endings, and has a work of separation of 1.49 J/m² for this one", "InGaAs₂(001) is made neutral by a partly filled outer plane, and ends, before relaxing and in 2 cells of its face, in Ga, As₂ at 1.4 Å, In₂ at 3.0 Å", "ThN ends, before relaxing and in one cell of its face, in ThN, ThN at 2.6 Å", "InGaAs₂'s indices are on its ordered cell's axes, and its (001) is the (100) face of its parent zincblende"], "other_endings": ["in the same DFT with InGaAs₂ ending in In, As₂ at 1.6 Å, Ga₂ at 3.0 Å, which ranks 0.07 J/m² behind: electron barrier 0.06 eV, hole barrier 0.50 eV, dipole −1.80 eV and work of separation 1.64 J/m², with a bare ionisation energy of 4.55 eV for InGaAs₂ and N–In nearest across (its joined cell's furthest atom, of As, moved 1.96 Å; less sure, for charge in r²SCAN's own bands, a rearranged joined cell and the start of a reaction or of mixing)"], "bonding": "shortest distance across 2.28 Å (N–Ga, the film's atom first); contacts within 1.17 times their covalent radii and 0.7 Å of both atoms' shortest: Th–Ga 4.4 per nm² at 2.95–3.19 Å, Th–As 8.8 per nm² at 2.98–3.69 Å", "structure": {"cell_A": [[0.0, 8.257, 0.0], [-8.257, 0.0, 0.0], [0.0, 0.0, 48.0]], "symbols": "Ga As As In In As As Ga Ga As As In In As As Ga Ga As As In In As As Ga Ga As As In In As As Ga Ga As As In In As As Ga Ga As As In In As As Ga Ga As As In In As As Ga Ga As As In In As As Ga Th N Th N Th N Th N Th N Th N Th N Th N Th N Th N Th N Th N Th N Th N Th N Th N Th N Th N Th N Th N Th N Th N Th N Th N Th N", "substrate_atoms": 64, "positions_from_the_learned_potential_A": [[-2.06, 6.19, 7.0], [-6.2, 4.36, 7.03], [-2.07, 3.89, 7.03], [-0.0, 8.25, 8.72], [-0.0, 4.12, 8.72], [-8.25, 6.19, 10.34], [-0.0, 2.06, 10.34], [-2.06, 6.19, 11.69], [-2.06, 2.06, 11.69], [-6.19, 4.13, 13.05], [-2.06, 4.13, 13.05], [0.0, 0.0, 14.66], [0.0, 4.13, 14.66], [0.0, 6.19, 16.26], [0.0, 2.06, 16.26], [-2.06, 6.19, 17.62], [-2.06, 2.06, 17.62], [-6.19, 4.13, 18.98], [-2.06, 4.13, 18.98], [0.0, 0.0, 20.59], [0.0, 4.13, 20.59], [0.0, 6.19, 22.19], [0.0, 2.06, 22.19], [-2.06, 6.19, 23.55], [-2.06, 2.06, 23.55], [-6.2, 4.14, 24.93], [-1.99, 4.12, 24.89], [-0.04, 0.12, 26.61], [-8.25, 4.26, 26.57], [-8.01, 6.31, 28.21], [-0.25, 2.24, 28.29], [-2.64, 1.55, 28.99], [-6.19, 2.06, 7.0], [-2.07, 0.23, 7.03], [-6.19, 8.02, 7.03], [-4.13, 4.12, 8.72], [-4.13, 8.25, 8.72], [-4.12, 2.06, 10.34], [-4.13, 6.19, 10.34], [-6.19, 2.06, 11.69], [-6.19, 6.19, 11.69], [-2.06, 0.0, 13.05], [-6.19, 0.0, 13.05], [-4.13, 4.13, 14.66], [-4.13, 0.0, 14.66], [-4.13, 2.06, 16.26], [-4.13, 6.19, 16.26], [-6.19, 2.06, 17.62], [-6.19, 6.19, 17.62], [-2.06, 0.0, 18.98], [-6.19, 0.0, 18.98], [-4.13, 4.13, 20.59], [-4.13, 0.0, 20.59], [-4.13, 2.06, 22.19], [-4.13, 6.19, 22.19], [-6.19, 2.06, 23.55], [-6.19, 6.19, 23.55], [-2.05, 0.02, 24.92], [-6.26, 8.24, 24.92], [-4.06, 4.06, 26.43], [-4.16, 8.13, 26.44], [-4.76, 1.99, 27.98], [-3.39, 6.15, 28.08], [-5.61, 5.24, 28.73], [-0.6, 1.16, 41.0], [-6.38, 0.35, 40.94], [-6.38, 0.34, 38.51], [-0.6, 1.17, 38.65], [-0.61, 1.17, 36.02], [-6.39, 0.35, 36.02], [-6.34, 0.36, 33.54], [-0.62, 1.17, 33.42], [-0.54, 0.98, 30.96], [-6.35, 0.41, 31.13], [-5.55, 2.82, 41.0], [-3.08, 2.0, 40.94], [-3.08, 1.99, 38.51], [-5.56, 2.83, 38.65], [-5.56, 2.83, 36.02], [-3.08, 2.0, 36.02], [-3.09, 2.01, 33.47], [-5.55, 2.84, 33.37], [-5.65, 2.83, 30.8], [-3.05, 2.23, 31.06], [-7.21, 6.12, 41.0], [-4.73, 5.31, 40.94], [-4.73, 5.3, 38.51], [-7.21, 6.13, 38.65], [-7.21, 6.13, 36.02], [-4.73, 5.3, 36.02], [-4.72, 5.28, 33.53], [-7.21, 6.12, 33.52], [-7.28, 6.12, 31.06], [-4.55, 5.31, 31.18], [-3.9, 7.77, 41.0], [-1.42, 6.96, 40.94], [-1.43, 6.95, 38.51], [-3.9, 7.78, 38.65], [-3.91, 7.78, 36.02], [-1.43, 6.95, 36.02], [-1.48, 6.95, 33.56], [-3.92, 7.79, 33.37], [-3.98, 7.69, 30.8], [-1.48, 6.92, 31.21], [-2.25, 4.47, 41.0], [-8.03, 3.65, 40.94], [-8.03, 3.65, 38.51], [-2.25, 4.48, 38.65], [-2.26, 4.48, 36.02], [-8.04, 3.65, 36.02], [-8.05, 3.62, 33.54], [-2.24, 4.47, 33.35], [-2.21, 4.53, 30.81], [-7.98, 3.81, 31.22]], "relaxed_positions_A": [[-2.06, 6.19, 7.0], [-6.2, 4.36, 7.03], [-2.07, 3.89, 7.03], [-0.0, 8.25, 8.72], [-0.0, 4.12, 8.72], [-8.25, 6.19, 10.34], [-0.0, 2.06, 10.34], [-2.06, 6.19, 11.69], [-2.06, 2.06, 11.69], [-6.19, 4.13, 13.05], [-2.06, 4.13, 13.05], [0.0, 0.0, 14.66], [0.0, 4.13, 14.66], [0.0, 6.19, 16.26], [0.0, 2.06, 16.26], [-2.06, 6.19, 17.62], [-2.06, 2.06, 17.62], [-6.19, 4.13, 18.98], [-2.06, 4.13, 18.98], [0.0, 0.0, 20.59], [0.0, 4.13, 20.59], [0.0, 6.19, 22.19], [0.0, 2.06, 22.19], [-2.06, 6.19, 23.55], [-2.06, 2.06, 23.55], [-6.15, 4.14, 24.91], [-1.98, 4.12, 24.87], [-0.05, -0.02, 26.68], [-8.23, 4.14, 26.52], [-8.22, 6.09, 28.26], [-0.07, 2.15, 28.23], [-2.44, 1.52, 29.0], [-6.19, 2.06, 7.0], [-2.07, 0.23, 7.03], [-6.19, 8.02, 7.03], [-4.13, 4.12, 8.72], [-4.13, 8.25, 8.72], [-4.12, 2.06, 10.34], [-4.13, 6.19, 10.34], [-6.19, 2.06, 11.69], [-6.19, 6.19, 11.69], [-2.06, 0.0, 13.05], [-6.19, 0.0, 13.05], [-4.13, 4.13, 14.66], [-4.13, 0.0, 14.66], [-4.13, 2.06, 16.26], [-4.13, 6.19, 16.26], [-6.19, 2.06, 17.62], [-6.19, 6.19, 17.62], [-2.06, 0.0, 18.98], [-6.19, 0.0, 18.98], [-4.13, 4.13, 20.59], [-4.13, 0.0, 20.59], [-4.13, 2.06, 22.19], [-4.13, 6.19, 22.19], [-6.19, 2.06, 23.55], [-6.19, 6.19, 23.55], [-2.05, 0.01, 24.95], [-6.29, 8.25, 24.94], [-4.0, 4.14, 26.45], [-4.19, 8.2, 26.47], [-4.58, 2.1, 28.04], [-3.78, 6.22, 28.16], [-5.89, 4.98, 28.57], [-0.32, 1.19, 41.17], [-6.1, 0.37, 41.11], [-6.1, 0.36, 38.67], [-0.32, 1.19, 38.81], [-0.33, 1.19, 36.19], [-6.11, 0.37, 36.19], [-6.09, 0.38, 33.65], [-0.34, 1.2, 33.48], [-0.3, 1.15, 31.03], [-6.13, 0.31, 31.28], [-5.28, 2.84, 41.17], [-2.8, 2.02, 41.11], [-2.8, 2.02, 38.67], [-5.28, 2.85, 38.81], [-5.28, 2.85, 36.19], [-2.8, 2.02, 36.19], [-2.8, 2.02, 33.58], [-5.26, 2.83, 33.42], [-5.35, 2.89, 30.92], [-2.74, 2.2, 31.16], [-6.93, 6.14, 41.17], [-4.45, 5.33, 41.11], [-4.45, 5.32, 38.67], [-6.93, 6.15, 38.81], [-6.93, 6.15, 36.19], [-4.46, 5.32, 36.19], [-4.45, 5.3, 33.64], [-6.95, 6.15, 33.49], [-6.95, 6.14, 31.07], [-4.31, 5.34, 31.33], [-3.62, 7.79, 41.17], [-1.15, 6.98, 41.11], [-1.15, 6.97, 38.67], [-3.63, 7.8, 38.81], [-3.63, 7.8, 36.19], [-1.15, 6.97, 36.19], [-1.17, 6.97, 33.67], [-3.64, 7.81, 33.45], [-3.64, 7.71, 30.95], [-1.22, 6.92, 31.34], [-1.97, 4.49, 41.17], [-7.75, 3.68, 41.11], [-7.75, 3.67, 38.67], [-1.98, 4.5, 38.81], [-1.98, 4.5, 36.19], [-7.76, 3.67, 36.19], [-7.76, 3.67, 33.66], [-1.97, 4.48, 33.44], [-1.92, 4.55, 30.87], [-7.85, 3.67, 31.34]], "largest_force_eV_per_A": 0.049}, "notes_on_the_results": {"known_limit": "Against measurements of liquid metals on crystals with a gap, this method's works of separation did worse than predicting no change. They are those of ideal, clean faces, and can be many times the measured ones, above all on diamond, SiC and nitrides. ", "warnings": ["InGaAs₂'s bare levels, and so the dipole, are those of its partly filled plane, and may be far from a real surface's. So may the line-up, where the crystals hardly bond.", "The Fermi level has reached r²SCAN's own conduction band, whose carriers hold it back, so the barriers are less sure. The edges are read just behind the relaxed atoms.", "A negative barrier's size isn't reliable, since the edges were corrected after the charge had settled, and the k-mesh misses the band's extremum. It means that there is little or no barrier, and that the other is about the gap.", "The joined cell has rearranged, moving an atom of Ga in InGaAs₂ by 1.5 Å, and another search could end elsewhere.", "Alone, the slab of InGaAs₂ has rearranged, moving an atom of Ga by 1.2 Å. Its bare levels are that slab's, and the work is measured against it."]}, "run_times": ["structure search with the learned potential PET-MAD and D3 (114 atoms): 211 s on 16 vCPUs (AMD EPYC).", "r²SCAN+rVV10 potentials and edges of a bulk crystal in our DFT code (4 atoms): 6 s on 16 vCPUs (AMD EPYC).", "HSE06 band edges of a bulk crystal in our DFT code (4 atoms): 7 s on 16 vCPUs (AMD EPYC).", "r²SCAN+rVV10 relaxation of a slab in our DFT code, 3 runs (50 to 114 atoms): 374 to 3,282 s each on 16 vCPUs (AMD EPYC).", "r²SCAN+rVV10 single point of a slab in our DFT code, 3 runs (50 to 114 atoms): 105 to 1,293 s each on 16 vCPUs (AMD EPYC).", "r²SCAN+rVV10 relaxation of a slab in our DFT code, 2 runs (64 atoms): 52 to 108 s each on 16 vCPUs (AMD EPYC, Intel Xeon).", "r²SCAN+rVV10 single point of a slab in our DFT code, 2 runs (64 atoms): 91 to 101 s each on 16 vCPUs (AMD EPYC)."]}